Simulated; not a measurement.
{"material": "Im-3m Mo(110) on I4₁/a BaMoO₄(001)", "family": "metals on semiconductors and insulators", "design": {"substrate": "BaMoO4", "film": "Mo", "fit": 1}, "method": "One abrupt interface between two stoichiometric slabs in vacuum, at 0 K, with the film strained to the substrate. Indices are on the axes of each space group's standard setting. Each crystal was relaxed beforehand in r²SCAN+rVV10 in VASP. The learned potential PET-MAD ranked its faces and endings, and with D3 chose the arrangement, and but for magnetic metals and some other magnets set the film's thinning and inner displacements and each slab's far face, which DFT holds as they are. r²SCAN+rVV10 in our DFT code (PAW, 480 eV, dipole correction) relaxed up to 6 Å on each side of the interface, and the same atoms of each slab alone, for up to three pairs of endings. The values are those of the pair with the highest work of separation less the cost of its two cuts, which is the potential's less what the bare slabs gain in DFT. Band edges are those of the unstrained bulk crystals in HSE06, plus any spin–orbit shift from r²SCAN in VASP, lined up by the atoms' potentials in each slab's middle, and followed to the interface along any field there.", "check_against_measurements": {"summary": "The barriers were compared with published measurements on 249 pairs, whatever face was measured and with a pair's two barriers related by its measured gap, and were 0.45 eV off for electrons and 0.53 for holes (root mean square), with the largest misses on wide gaps. Their differences between two substrates under one metal beat predicting none, though for electrons only narrowly without the gaps of over 5 eV, but those between two metals on one substrate didn't: they were 0.44 eV off against 0.38, though 70% of those measured at 0.2 eV or more had the right sign. The works were compared with those of 62 pairs, mostly from liquid drops on ceramics or glass and then raised by 28% (the median by which the solid metals' calculated surface energies exceed their liquids' measured surface tensions), and were 0.76 J/m² too high on average, most of all on nitrides, SiC and diamond, and their differences were worse than predicting none (1.04 against 0.54 J/m²). The dipole is unchecked. Where two metals' barriers were calculated to differ by 0.65 eV or more, the measured difference was typically a third of that, so a ranking of metals is the calculation's, and may not hold in real contacts. The 25 electron barriers that were calculated at 0.6 eV or less, with 1.5 eV or more for holes, were 0.5 eV too low on average. About a fifth of the library was added after this comparison: most of its magnets, ordered alloys and semimetals, every crystal of over 24 atoms, and those with Pr, Nd or a noble gas. Eleven electron barriers with those metals, seven of them Cr's, were then 0.77 eV off, or 0.43 without Cr on BN, which was 2.2 eV too low. Three more were stopped unfinished.", "properties": {"electron barrier": {"bar": "missed, with an error in a change of substrate of 0.63 eV, against a bar of 0.40 and 1.31 for predicting no change", "least_change_taken_as_resolved": "0.65 eV"}, "hole barrier": {"bar": "missed, with an error in a change of substrate of 0.80 eV, against a bar of 0.40 and 1.71 for predicting no change", "least_change_taken_as_resolved": "0.8 eV"}}, "failed": {"a barrier's change between two metals on one substrate": "an error of 0.44 eV, against a bar of 0.40 and 0.38 for predicting no change", "work of separation": "an error in a change of 1.04 J/m², against a bar of 0.45 and 0.54 for predicting no change"}}, "warnings": ["Nothing tests how far the two crystals would react in time, or whether this interface could be grown. Other faces, endings or oxygen contents can give very different values."], "caution": "Some of these results are doubtful; see the notes after them.", "substrate": {"formula": "BaMoO4", "space_group": "I4_1/a", "lattice_lengths_A": [5.588, 5.588, 12.626], "face": "(001)", "cells_in_the_ending": 1, "outer_planes_before_relaxing": "O₂, BaMo at 1.0 Å, O₂ at 2.0 Å", "on_the_relaxed_bare_face": "each element's outermost atom lies at a depth of 0.0 Å for O, 0.9 Å for Ba and 1.0 Å for Mo", "hse06_gap_eV": 5.52, "r2scan_rvv10_gap_without_spin_orbit_coupling_eV": 4.45, "spin_orbit_coupling_included": true, "bare_ionisation_energy_eV": 7.99, "bare_electron_affinity_eV": 2.47}, "film": {"formula": "Mo", "space_group": "Im-3m", "lattice_lengths_A": [3.149, 3.149, 3.149], "face": "(110)", "cells_in_the_ending": 1, "outer_planes_before_relaxing": "Mo, Mo at 2.2 Å", "note": "The lattice lengths are the unstrained crystal's, and the bare levels the strained film's.", "bare_work_function_eV": 4.72}, "fit": "9 cells of Mo(110) on 2 of BaMoO₄(001), with [1-12] along [110], in 62.5 Å² and 126 atoms; the film is strained by +2.5% and −3.4% in the plane and +0.3% along its normal", "values": {"electron_barrier_eV": 1.0, "hole_barrier_eV": 4.53, "work_of_separation_J_per_m2": 1.42, "shortest_distance_across_A": 2.05, "interface_dipole_eV": 1.25}, "standard_errors": {}, "definitions": {"electron_barrier_eV": "The substrate's conduction edge less the Fermi level.", "hole_barrier_eV": "The Fermi level less the substrate's valence edge.", "work_of_separation_J_per_m2": "The energy to part the interface into two relaxed slabs, with the film still strained.", "shortest_distance_across_A": "The shortest distance between an atom of the substrate and one of the film.", "interface_dipole_eV": "How far joining raises the film's levels against the substrate's, from where a common vacuum level puts them."}, "search": ["the learned potential PET-MAD, with D3's dispersion, relaxed 32 placings, and has a work of separation of 1.44 J/m² for this one", "BaMoO₄ ends, before relaxing and in one cell of its face, in O₂, BaMo at 1.0 Å, O₂ at 2.0 Å"], "other_endings": [], "bonding": "shortest distance across 2.05 Å (Mo–O, the film's atom first); contacts within 1.17 times their covalent radii and 0.7 Å of both atoms' shortest: Mo–O 12.8 per nm² at 2.05–2.22 Å, Mo–Ba 1.6 per nm² at 3.19 Å, Mo–Mo 1.6 per nm² at 3.35 Å", "structure": {"cell_A": [[5.588, 5.588, 0.0], [-5.588, 5.588, 0.0], [0.0, 0.0, 44.8]], "symbols": "O O Ba Mo O O O O Ba Mo O O O O Ba Mo O O O O Ba Mo O O O O Ba Mo O O O O Ba Mo O O O O Ba Mo O O O O Ba Mo O O O O Ba Mo O O O O Ba Mo O O O O Ba Mo O O O O Ba Mo O O Mo Mo Mo Mo Mo Mo Mo Mo Mo Mo Mo Mo Mo Mo Mo Mo Mo Mo Mo Mo Mo Mo Mo Mo Mo Mo Mo Mo Mo Mo Mo Mo Mo Mo Mo Mo Mo Mo Mo Mo Mo Mo Mo Mo Mo Mo Mo Mo Mo Mo Mo Mo Mo Mo", "substrate_atoms": 72, "positions_from_the_learned_potential_A": [[1.22, 3.56, 7.03], [-1.23, 7.62, 7.03], [-2.8, 5.59, 7.96], [-0.0, 2.79, 8.02], [-0.78, 9.69, 8.97], [0.78, 1.48, 8.96], [-2.09, 7.08, 10.13], [2.09, 4.09, 10.13], [-0.0, 0.0, 11.11], [-2.79, 8.38, 11.11], [1.5, 2.1, 12.1], [-1.5, 9.07, 12.1], [-1.5, 6.28, 13.27], [1.5, 4.9, 13.27], [0.0, 2.79, 14.27], [-2.79, 5.59, 14.27], [-3.49, 6.89, 15.26], [3.49, 4.29, 15.26], [0.69, 4.29, 16.43], [-0.69, 6.89, 16.43], [2.79, 2.79, 17.42], [0.0, 0.0, 17.42], [4.29, 4.9, 18.41], [-4.29, 6.28, 18.41], [1.3, 3.49, 19.59], [-1.3, 7.69, 19.59], [-2.78, 5.62, 20.59], [-0.0, 2.79, 20.57], [-0.74, 9.69, 21.48], [0.63, 1.48, 21.59], [-2.07, 7.08, 23.23], [2.28, 4.07, 23.44], [5.26, 5.42, 23.62], [-2.95, 8.11, 24.34], [0.98, 1.75, 24.85], [-1.71, 9.37, 25.45], [1.22, 9.15, 7.03], [-1.23, 2.03, 7.03], [2.79, 5.59, 7.96], [-0.0, 8.38, 8.02], [-0.78, 4.1, 8.97], [0.78, 7.07, 8.96], [3.49, 7.08, 10.13], [-3.5, 4.09, 10.13], [-0.0, 5.59, 11.11], [-2.79, 2.79, 11.11], [1.5, 7.69, 12.1], [-1.5, 3.49, 12.1], [4.09, 6.28, 13.27], [-4.09, 4.9, 13.27], [0.0, 8.38, 14.27], [2.79, 5.59, 14.27], [2.1, 6.89, 15.26], [-2.1, 4.29, 15.26], [0.69, 9.88, 16.43], [-0.69, 1.3, 16.43], [-2.79, 2.79, 17.42], [0.0, 5.59, 17.42], [-1.3, 4.9, 18.41], [1.3, 6.28, 18.41], [1.3, 9.07, 19.59], [-1.3, 2.1, 19.59], [2.76, 5.58, 20.5], [-0.0, 8.39, 20.54], [-0.62, 4.1, 21.59], [0.71, 7.11, 21.54], [3.06, 7.17, 23.52], [-3.26, 4.5, 23.0], [0.27, 5.77, 23.73], [-2.91, 3.2, 24.15], [0.82, 8.59, 24.59], [-1.22, 3.76, 24.95], [-2.3, 3.05, 37.77], [-1.99, 4.6, 35.63], [-2.3, 3.05, 33.4], [-1.99, 4.6, 31.18], [-2.29, 3.05, 28.89], [-2.04, 4.59, 26.7], [0.81, 7.39, 37.77], [1.12, 8.94, 35.63], [0.81, 7.4, 33.4], [1.13, 8.95, 31.17], [0.79, 7.4, 28.96], [1.25, 8.84, 26.52], [-0.44, 1.19, 37.77], [-0.13, 2.74, 35.63], [-0.44, 1.19, 33.4], [-0.13, 2.73, 31.16], [-0.39, 1.2, 28.92], [-0.09, 2.77, 26.52], [2.67, 5.53, 37.77], [2.98, 7.08, 35.63], [2.67, 5.53, 33.4], [2.99, 7.09, 31.18], [2.69, 5.54, 29.01], [3.02, 7.0, 26.89], [0.18, 4.29, 37.77], [0.49, 5.84, 35.63], [0.19, 4.29, 33.4], [0.49, 5.84, 31.19], [0.14, 4.29, 28.94], [0.48, 5.88, 26.97], [-4.16, 4.91, 37.77], [-3.85, 6.46, 35.63], [-4.16, 4.91, 33.4], [-3.86, 6.46, 31.18], [-4.14, 4.92, 28.93], [-3.82, 6.48, 26.69], [-1.06, 9.26, 37.77], [4.84, 5.22, 35.63], [-1.06, 9.26, 33.4], [4.85, 5.22, 31.18], [-1.03, 9.26, 28.95], [4.86, 5.11, 26.87], [2.05, 2.43, 37.77], [2.36, 3.98, 35.63], [2.05, 2.43, 33.4], [2.36, 3.97, 31.19], [2.03, 2.42, 28.91], [2.31, 4.04, 26.89], [-1.68, 6.15, 37.77], [-1.37, 7.7, 35.63], [-1.68, 6.15, 33.4], [-1.38, 7.7, 31.18], [-1.72, 6.14, 28.97], [-1.43, 7.67, 26.68]], "relaxed_positions_A": [[1.22, 3.56, 7.03], [-1.23, 7.62, 7.03], [-2.8, 5.59, 7.96], [-0.0, 2.79, 8.02], [-0.78, 9.69, 8.97], [0.78, 1.48, 8.96], [-2.09, 7.08, 10.13], [2.09, 4.09, 10.13], [-0.0, 0.0, 11.11], [-2.79, 8.38, 11.11], [1.5, 2.1, 12.1], [-1.5, 9.07, 12.1], [-1.5, 6.28, 13.27], [1.5, 4.9, 13.27], [0.0, 2.79, 14.27], [-2.79, 5.59, 14.27], [-3.49, 6.89, 15.26], [3.49, 4.29, 15.26], [0.69, 4.29, 16.43], [-0.69, 6.89, 16.43], [2.79, 2.79, 17.42], [0.0, 0.0, 17.42], [4.29, 4.9, 18.41], [-4.29, 6.28, 18.41], [1.3, 3.49, 19.59], [-1.3, 7.69, 19.59], [-2.78, 5.67, 20.68], [-0.01, 2.81, 20.58], [-0.7, 9.71, 21.48], [0.61, 1.5, 21.6], [-2.04, 7.13, 23.09], [2.28, 4.09, 23.26], [5.27, 5.43, 23.65], [-2.93, 8.16, 24.22], [1.02, 1.78, 24.78], [-1.77, 9.36, 25.38], [1.22, 9.15, 7.03], [-1.23, 2.03, 7.03], [2.79, 5.59, 7.96], [-0.0, 8.38, 8.02], [-0.78, 4.1, 8.97], [0.78, 7.07, 8.96], [3.49, 7.08, 10.13], [-3.5, 4.09, 10.13], [-0.0, 5.59, 11.11], [-2.79, 2.79, 11.11], [1.5, 7.69, 12.1], [-1.5, 3.49, 12.1], [4.09, 6.28, 13.27], [-4.09, 4.9, 13.27], [0.0, 8.38, 14.27], [2.79, 5.59, 14.27], [2.1, 6.89, 15.26], [-2.1, 4.29, 15.26], [0.69, 9.88, 16.43], [-0.69, 1.3, 16.43], [-2.79, 2.79, 17.42], [0.0, 5.59, 17.42], [-1.3, 4.9, 18.41], [1.3, 6.28, 18.41], [1.3, 9.07, 19.59], [-1.3, 2.1, 19.59], [2.76, 5.56, 20.65], [0.0, 8.39, 20.54], [-0.64, 4.13, 21.56], [0.7, 7.09, 21.52], [3.09, 7.16, 23.34], [-3.3, 4.51, 22.95], [0.23, 5.75, 23.73], [-2.93, 3.16, 24.04], [0.84, 8.54, 24.51], [-1.26, 3.7, 24.88], [-2.32, 3.0, 37.76], [-2.01, 4.55, 35.62], [-2.32, 3.0, 33.39], [-2.01, 4.57, 31.16], [-2.31, 3.0, 28.86], [-2.05, 4.54, 26.66], [0.78, 7.35, 37.76], [1.09, 8.9, 35.62], [0.78, 7.35, 33.39], [1.1, 8.9, 31.15], [0.77, 7.36, 28.94], [1.17, 8.79, 26.52], [-0.46, 1.14, 37.76], [-0.15, 2.69, 35.62], [-0.46, 1.14, 33.39], [-0.15, 2.69, 31.14], [-0.41, 1.14, 28.91], [-0.11, 2.72, 26.45], [2.64, 5.48, 37.76], [2.95, 7.03, 35.62], [2.65, 5.49, 33.39], [2.96, 7.05, 31.17], [2.65, 5.47, 28.97], [2.97, 6.98, 26.86], [0.16, 4.24, 37.76], [0.47, 5.79, 35.62], [0.16, 4.24, 33.39], [0.47, 5.79, 31.18], [0.13, 4.24, 28.93], [0.43, 5.81, 26.91], [-4.19, 4.86, 37.76], [-3.88, 6.41, 35.62], [-4.18, 4.86, 33.39], [-3.88, 6.41, 31.17], [-4.17, 4.85, 28.93], [-3.85, 6.45, 26.67], [-1.08, 9.21, 37.76], [4.82, 5.17, 35.62], [-1.08, 9.21, 33.39], [4.82, 5.18, 31.17], [-1.05, 9.2, 28.95], [4.84, 5.08, 26.85], [2.02, 2.38, 37.76], [2.33, 3.93, 35.62], [2.03, 2.38, 33.39], [2.34, 3.92, 31.16], [2.01, 2.36, 28.87], [2.29, 3.99, 26.84], [-1.7, 6.1, 37.76], [-1.39, 7.66, 35.62], [-1.7, 6.11, 33.39], [-1.4, 7.65, 31.16], [-1.73, 6.09, 28.96], [-1.44, 7.64, 26.64]], "largest_force_eV_per_A": 0.047}, "notes_on_the_results": {"known_limit": "Against measurements of liquid metals on crystals with a gap, this method's works of separation did worse than predicting no change. They are those of ideal, clean faces, and can be many times the measured ones, above all on diamond, SiC and nitrides. Our DFT code often warns that a k-mesh, which is shifted off Γ, lacks the crystal's symmetry. For 107 bulk crystals with that warning, the HSE06 gaps were within 0.1 eV of VASP's. Its effect on the slabs is untested. "}, "run_times": ["structure search with the learned potential PET-MAD and D3 (126 atoms): 357 s on 16 vCPUs (AMD EPYC).", "r²SCAN+rVV10 potentials and edges of a bulk crystal in our DFT code (12 atoms): 6 s on 16 vCPUs (AMD EPYC).", "HSE06 band edges of a bulk crystal in our DFT code (12 atoms): 9 s on 16 vCPUs (AMD EPYC).", "r²SCAN+rVV10 relaxation of a slab in our DFT code, 3 runs (54 to 126 atoms): 31 to 361 s each on 16 vCPUs (AMD EPYC, Intel Xeon).", "r²SCAN+rVV10 single point of a slab in our DFT code, 3 runs (54 to 126 atoms): 52 to 274 s each on 16 vCPUs (AMD EPYC, Intel Xeon)."]}